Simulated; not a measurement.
{"series": "Adsorption of the hydrogen halides on amorphous InGaZnO₄ with 6.9 OH per nm²", "what_changes": "the halogen", "about": "These values are gathered from the members' own records, and the series may have further members that aren't given here. A pair of members is compared in the methods that have both. The methods disagree on it if two put it in opposite orders, each by more than any stated margin, and it's otherwise too close to tell if one is within that margin. Signs are counted likewise. A percentage is null where the mean size is within the margin. Agreement between methods doesn't show that they're right.", "quantities": [{"quantity": "adsorption energy, in eV", "methods_and_checks": ["Plane-wave PAW DFT, with one adsorbate in a periodic slab's cell. A learned potential proposed the poses, r²SCAN+rVV10 relaxed the best, and the other functionals took its lowest structure, which they relaxed again on metals and left as it was elsewhere, so another form may be lower in them. Each value is for the lowest structure found in which the adsorbate stays whole, counted from the clean slab and the free adsorbate, and is negative for binding. A member that reacted in every start, or in effect in its lowest structure, is missing. Reactions weren't searched for and no barrier was calculated, so a member with no remark on a lower product may be only metastable too. Members can also differ in their cell, as each one's coverage shows, and unlike surfaces in their slab's thickness and in how fully they're ended."], "members": [{"member": "HF", "note": "0.9 per nm²; hydrogen-bonded, with 1 Zn–O bond of the slab opened; counted from a metastable form of the clean slab; the search also met a lower product of a reaction, at -1.66 eV in r²SCAN+rVV10; its class is unchecked against measurements", "r²SCAN+rVV10": -0.97, "rev-vdW-DF2": -0.93, "RPBE-D3": -0.84, "HSE06-D3": -0.94, "ωB97M-V": -0.83}, {"member": "HCl", "note": "0.9 per nm²; hydrogen-bonded; counted from a metastable form of the clean slab; the search also met a lower product of a reaction, at -1.65 eV in r²SCAN+rVV10; its class is unchecked against measurements", "r²SCAN+rVV10": -0.48, "rev-vdW-DF2": -0.43, "RPBE-D3": -0.43, "HSE06-D3": -0.48, "ωB97M-V": -0.38}, {"member": "HBr", "note": "0.9 per nm²; hydrogen-bonded; counted from a metastable form of the clean slab; the search also met a lower product of a reaction, at -2.05 eV in r²SCAN+rVV10; its class is unchecked against measurements", "r²SCAN+rVV10": -0.47, "rev-vdW-DF2": -0.42, "RPBE-D3": -0.44, "HSE06-D3": -0.5, "ωB97M-V": -0.36}], "agreement": {"margin": 0.05, "all methods": {"on_each_member's_sign": {"agree": 3, "disagree": 0}, "on_each_pair's_order": {"agree": 2, "disagree": 0, "too_close_to_tell": 1}}, "rev-vdW-DF2 against r²SCAN+rVV10": {"on_each_member's_sign": {"agree": 3, "disagree": 0}, "on_each_pair's_order": {"agree": 2, "disagree": 0, "too_close_to_tell": 1}, "mean_difference": 0.0467, "mean_absolute_difference_as_percent_of_the_mean_size": 7.3, "mean_absolute_difference_in_changes_between_members_as_percent_of_their_mean_size": 2.0}, "RPBE-D3 against r²SCAN+rVV10": {"on_each_member's_sign": {"agree": 3, "disagree": 0}, "on_each_pair's_order": {"agree": 2, "disagree": 0, "too_close_to_tell": 1}, "mean_difference": 0.07, "mean_absolute_difference_as_percent_of_the_mean_size": 10.9, "mean_absolute_difference_in_changes_between_members_as_percent_of_their_mean_size": 20.0}, "HSE06-D3 against r²SCAN+rVV10": {"on_each_member's_sign": {"agree": 3, "disagree": 0}, "on_each_pair's_order": {"agree": 2, "disagree": 0, "too_close_to_tell": 1}, "mean_difference": 0.0, "mean_absolute_difference_as_percent_of_the_mean_size": 3.1, "mean_absolute_difference_in_changes_between_members_as_percent_of_their_mean_size": 12.0}, "ωB97M-V against r²SCAN+rVV10": {"on_each_member's_sign": {"agree": 3, "disagree": 0}, "on_each_pair's_order": {"agree": 2, "disagree": 0, "too_close_to_tell": 1}, "mean_difference": 0.117, "mean_absolute_difference_as_percent_of_the_mean_size": 18.2, "mean_absolute_difference_in_changes_between_members_as_percent_of_their_mean_size": 8.0}}}]}